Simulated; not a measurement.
{"series": "Ordered monolayers: R–SO₃H → RSO₃* + ½ H₂; bare W(110); 3.54 molecules per nm²", "what_changes": "the tail", "about": "These values are gathered from the members' own records, and the series may have further members that aren't given here. A pair of members is compared in the methods that have both. The methods disagree on it if two put it in opposite orders, each by more than any stated margin, and it's otherwise too close to tell if one is within that margin. Signs are counted likewise. A percentage is null where the mean size is within the margin. Agreement between methods doesn't show that they're right.", "quantities": [{"quantity": "the energy of the equation, per molecule, in eV", "methods_and_checks": ["Plane-wave PAW DFT in VASP 6.6.1, at 0 K with no vibrations. rev-vdW-DF2 relaxed the structures, and r²SCAN+rVV10, optB88-vdW and BEEF-vdW are single points on those. These calculations missed our marks against measured monolayers, as their changes of work function are off by 69 to 87%, mostly too negative, and their energies are unchecked. A second, harder search of 55 random layers found a packing over 0.1 eV lower for 3 of them, by up to 0.3 eV (16%). It moved their changes of work function, which depend strongly on the packing, by about 0.14 eV (12%) on average, and by up to 1.6 eV."], "members": [{"member": "R = butyl", "rev-vdW-DF2": -2.65, "r²SCAN+rVV10": -2.88, "optB88-vdW": -2.85, "BEEF-vdW": -2.21}, {"member": "R = phenyl", "note": "A ring has leant over, and binds the metal through its own carbons, so its values are unlike an upright layer's, which in BEEF-vdW is often the lower.", "rev-vdW-DF2": -3.08, "r²SCAN+rVV10": -3.42, "optB88-vdW": -3.05, "BEEF-vdW": -2.12}, {"member": "R = octyl", "rev-vdW-DF2": -2.94, "r²SCAN+rVV10": -3.15, "optB88-vdW": -3.27, "BEEF-vdW": -2.56}, {"member": "R = 1H,1H,2H,2H-perfluorodecyl", "rev-vdW-DF2": -3.03, "r²SCAN+rVV10": -3.47, "optB88-vdW": -3.61, "BEEF-vdW": -2.83}, {"member": "R = dodecyl", "rev-vdW-DF2": -3.29, "r²SCAN+rVV10": -3.51, "optB88-vdW": -3.76, "BEEF-vdW": -2.79}, {"member": "R = octadecyl", "rev-vdW-DF2": -3.83, "r²SCAN+rVV10": -4.05, "optB88-vdW": -4.52, "BEEF-vdW": -3.21}], "agreement": {"margin": 0.1, "all methods": {"on_each_member's_sign": {"agree": 6, "disagree": 0}, "on_each_pair's_order": {"agree": 9, "disagree": 1, "too_close_to_tell": 5}}, "r²SCAN+rVV10 against rev-vdW-DF2": {"on_each_member's_sign": {"agree": 6, "disagree": 0}, "on_each_pair's_order": {"agree": 11, "disagree": 0, "too_close_to_tell": 4}, "mean_difference": -0.277, "mean_absolute_difference_as_percent_of_the_mean_size": 8.8, "mean_absolute_difference_in_changes_between_members_as_percent_of_their_mean_size": 21.7}, "optB88-vdW against rev-vdW-DF2": {"on_each_member's_sign": {"agree": 6, "disagree": 0}, "on_each_pair's_order": {"agree": 12, "disagree": 1, "too_close_to_tell": 2}, "mean_difference": -0.373, "mean_absolute_difference_as_percent_of_the_mean_size": 12.2, "mean_absolute_difference_in_changes_between_members_as_percent_of_their_mean_size": 69.7}, "BEEF-vdW against rev-vdW-DF2": {"on_each_member's_sign": {"agree": 6, "disagree": 0}, "on_each_pair's_order": {"agree": 10, "disagree": 1, "too_close_to_tell": 4}, "mean_difference": 0.517, "mean_absolute_difference_as_percent_of_the_mean_size": 16.5, "mean_absolute_difference_in_changes_between_members_as_percent_of_their_mean_size": 65.4}}}, {"quantity": "the change of work function, in eV", "methods_and_checks": ["Plane-wave PAW DFT in VASP 6.6.1, at 0 K with no vibrations. rev-vdW-DF2 relaxed the structures, and r²SCAN+rVV10, optB88-vdW and BEEF-vdW are single points on those. These calculations missed our marks against measured monolayers, as their changes of work function are off by 69 to 87%, mostly too negative, and their energies are unchecked. A second, harder search of 55 random layers found a packing over 0.1 eV lower for 3 of them, by up to 0.3 eV (16%). It moved their changes of work function, which depend strongly on the packing, by about 0.14 eV (12%) on average, and by up to 1.6 eV."], "members": [{"member": "R = butyl", "rev-vdW-DF2": -3.02, "r²SCAN+rVV10": -3.17, "optB88-vdW": -2.99, "BEEF-vdW": -2.92}, {"member": "R = phenyl", "note": "A ring has leant over, and binds the metal through its own carbons, so its values are unlike an upright layer's, which in BEEF-vdW is often the lower.", "rev-vdW-DF2": -0.83, "r²SCAN+rVV10": -0.92, "optB88-vdW": -0.76, "BEEF-vdW": -0.7}, {"member": "R = octyl", "rev-vdW-DF2": -3.11, "r²SCAN+rVV10": -3.26, "optB88-vdW": -3.07, "BEEF-vdW": -2.99}, {"member": "R = 1H,1H,2H,2H-perfluorodecyl", "rev-vdW-DF2": -1.2, "r²SCAN+rVV10": -1.35, "optB88-vdW": -1.15, "BEEF-vdW": -1.05}, {"member": "R = dodecyl", "rev-vdW-DF2": -3.1, "r²SCAN+rVV10": -3.26, "optB88-vdW": -3.07, "BEEF-vdW": -2.98}, {"member": "R = octadecyl", "rev-vdW-DF2": -3.09, "r²SCAN+rVV10": -3.26, "optB88-vdW": -3.05, "BEEF-vdW": -2.97}], "agreement": {"margin": 0.3, "all methods": {"on_each_member's_sign": {"agree": 6, "disagree": 0}, "on_each_pair's_order": {"agree": 9, "disagree": 0, "too_close_to_tell": 6}}, "r²SCAN+rVV10 against rev-vdW-DF2": {"on_each_member's_sign": {"agree": 6, "disagree": 0}, "on_each_pair's_order": {"agree": 9, "disagree": 0, "too_close_to_tell": 6}, "mean_difference": -0.145, "mean_absolute_difference_as_percent_of_the_mean_size": 6.1, "mean_absolute_difference_in_changes_between_members_as_percent_of_their_mean_size": 2.5}, "optB88-vdW against rev-vdW-DF2": {"on_each_member's_sign": {"agree": 6, "disagree": 0}, "on_each_pair's_order": {"agree": 9, "disagree": 0, "too_close_to_tell": 6}, "mean_difference": 0.0433, "mean_absolute_difference_as_percent_of_the_mean_size": 1.8, "mean_absolute_difference_in_changes_between_members_as_percent_of_their_mean_size": 1.5}, "BEEF-vdW against rev-vdW-DF2": {"on_each_member's_sign": {"agree": 6, "disagree": 0}, "on_each_pair's_order": {"agree": 9, "disagree": 0, "too_close_to_tell": 6}, "mean_difference": 0.123, "mean_absolute_difference_as_percent_of_the_mean_size": 5.2, "mean_absolute_difference_in_changes_between_members_as_percent_of_their_mean_size": 1.6}}}]}